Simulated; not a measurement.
{"property": "how strain changes a point defect's energies", "host": "polar Hf0.5Zr0.5O2 with its cations ordered", "formula": "HfZrO4", "defect": "La on a site of Hf", "symbol": "La_Hf", "method": "Plane-wave PAW DFT, in a supercell of 144 sites with one k-point away from Γ, Gaussian smearing of 0.01 eV and no symmetry, at 0 K and without vibrations, dispersion or spin–orbit coupling. Each charge starts from its own lowest site, structure and spin, which a search of many sites, rebonded shapes and random moves had found in r²SCAN and HSE06, without strain and with an older build. HSE06 relaxed the atoms to 0.005 eV/Å without strain, and to 0.01 at each strain of the series. DD-r²SCAN and r²SCAN each moved the atoms again, without strain. Each method has its own lattice and elastic constants, and its cutoff's middle is 510 eV in HSE06, 570 eV in DD-r²SCAN and 570 eV in r²SCAN. DD-r²SCAN is a dielectric-dependent global hybrid on r²SCAN, whose 20.5% of exact exchange is the inverse of r²SCAN's optical permittivity. Each relaxed cell was searched for lower electronic states. A strained one starts from the unstrained structure and magnetic order, so another form may come lower under strain. Dipoles come from the stress less the perfect supercell's, averaged over the defect's own symmetry. Charged formation energies have Kumagai and Oba's correction, with r²SCAN's static permittivity and its slope in the strain. Their dipoles take the band edge's own slope, in place of the program's estimated offset.", "known_error": "Against measurements, and as a share of their mean size, HSE06 missed the volumes of 12 dopants in Si, Ge, GaAs and diamond by 20% on average, the pressure shifts of 16 levels in Si, Ge, GaAs and InP by 19%, and the traceless dipoles of 6 defects in Si and diamond by 26%, with every clear sign right. Most of those levels' shifts are largely the band's own. No other host was checked, and so no oxide or nitride.", "definitions": "Strain and stress are positive in tension. The conventional cell's a lies along x and its b in the plane of x and y, and tensors are listed as xx, yy, zz, yz, xz and xy. The elastic dipole is minus the formation energy's slope in the strain, with the atoms' chemical potentials fixed. The relaxation volume is that energy's slope in the pressure, where 1 Å³ is 6.24 meV/GPa. It's the crystal's change of volume at a fixed number of sites. An atom's listed neighbours are only its nearest, and may leave out bonds that are over about a tenth longer. A charged defect's values depend on where its electrons go, and have the Fermi level tied to the valence band's top unless they name the conduction band. Where a strain splits either edge, dipoles and slopes take its mean, while the series takes the highest valence state and the lowest conduction one. Under biaxial strain the crystal is a film on the named plane with a free face, and under uniaxial stress a bar along the named direction with free sides, both by linear elasticity. The values hold only for the printed form and its copies under the host's symmetry. Any form on an unlike site or along an unlike bond wasn't strained, though it can lie close in energy and have slopes of the other sign.", "notes": ["By the search it can also take the charge 0, +1 and +2, at which it wasn't strained."], "host_crystal": {"space_group": "Pc", "a_b_c_Å": {"HSE06": [5.256, 5.046, 5.072], "DD-r²SCAN": [5.242, 5.034, 5.059], "r²SCAN": [5.265, 5.051, 5.078]}, "β_in_HSE06_degrees": 90.2, "volume_per_atom_Å3": {"HSE06": 11.21, "DD-r²SCAN": 11.13, "r²SCAN": 11.25}, "bulk_modulus_GPa": {"HSE06": 215, "DD-r²SCAN": 227, "r²SCAN": 214}, "elastic_constants_in_HSE06_GPa": {"C11": 370, "C12": 141, "C13": 105, "C22": 415, "C23": 132, "C25": 3, "C33": 406, "C35": 3, "C44": 95, "C46": -2, "C55": 88, "C66": 130}, "band_gap_eV": {"HSE06": 5.63, "DD-r²SCAN": 6.36, "r²SCAN": 4.47}, "gap_under_pressure_meV_per_GPa": {"HSE06": 10.9, "DD-r²SCAN": 13.5, "r²SCAN": 13.0}, "dipole_to_add_per_unit_charge_for_the_conduction_band_in_HSE06_eV": [-0.3, 3.6, 4.3, 0.0, 0.6, 0.0]}, "states": [{"charge": -1, "net_spin_μB": 0, "structure_in_HSE06": {"point_group_within_0.1_Å": "1", "in_words": "One La has 7 O at 2.22 to 2.45 Å, and lies on a site of Hf, which in the perfect crystal has 7 neighbours at a mean 2.15 Å. The host's other largest moves are O by 0.31 Å.", "nearest_atoms_Å": ["La 0.00 0.00 0.00", "O -0.89 1.83 -0.90", "O -1.41 -1.22 1.35", "O 1.96 1.02 -0.87", "O 0.69 0.95 2.07", "O 1.26 -1.56 -1.36", "O -1.61 -1.21 -1.37", "O 1.40 -1.51 1.33"]}, "Bader_charges_and_volumes_in_HSE06": "La +2.18 e and 16.0 Å³; the perfect host's Hf +2.78 e and 9.7 Å³; the perfect host's O -1.38 e and 11.9 Å³; the perfect host's Zr +2.74 e and 9.8 Å³", "elastic_dipole_eV": {"HSE06": [15.5, 22.9, 21.0, -3.0, 1.3, 0.0], "DD-r²SCAN": [17.0, 24.1, 22.0, -3.0, 1.3, -0.1], "r²SCAN": [16.1, 22.9, 21.2, -2.9, 1.2, -0.1]}, "relaxation_volume_Å3": {"HSE06": 14.5, "DD-r²SCAN": 14.7, "r²SCAN": 14.8}, "relaxation_volume_with_the_Fermi_level_at_the_conduction_band_Å3": {"HSE06": 12.7, "DD-r²SCAN": 12.5, "r²SCAN": 12.8}, "slopes_of_the_formation_energy": {"meV_per_%_of_biaxial_strain": {"(0 0 1)": {"HSE06": -261, "DD-r²SCAN": -279, "r²SCAN": -263}}, "meV_per_%_of_strain_under_uniaxial_stress": {"[1 0 0]": {"HSE06": -55, "DD-r²SCAN": -59, "r²SCAN": -56}}}}], "agreement_of_the_methods": "Each of the defect's volumes and slopes has 3 methods. Of the 4 that aren't close to zero, they agree on every sign, and their range is a median 4% of the largest size.", "series_in_HSE06": {"hydrostatic_pressure": {"volume_change_%": [-1.5, 0.0, 1.5], "pressure_GPa": [3.38, 0.0, -3.06], "band_gap_eV": [5.668, 5.627, 5.598], "charge_-1": {"change_in_formation_energy_meV": [300, 0, -286], "mean_distance_from_La_to_its_7_nearest_O_Å": [2.357, 2.369, 2.381]}}, "biaxial_strain_on_(0 0 1)": {"strain_%": [-2.0, -1.0, 0.0, 1.0, 2.0], "stress_GPa": [-10.21, -4.89, 0.0, 4.36, 8.01], "volume_change_per_unit_strain": 1.42, "band_gap_eV": [5.648, 5.638, 5.627, 5.625, 5.643], "rise_of_the_valence_top_beyond_its_mean_slope_meV": [0, -1, 0, -4, -19], "charge_-1": {"change_in_formation_energy_meV": [527, 265, 0, -256, -486], "mean_distance_from_La_to_its_7_nearest_O_Å": [2.349, 2.359, 2.369, 2.38, 2.392]}}, "uniaxial_stress_along_[1 0 0]": {"strain_%": [-1.0, 0.0, 1.0], "stress_GPa": [-3.24, 0.0, 2.98], "volume_change_per_unit_strain": 0.55, "band_gap_eV": [5.607, 5.627, 5.648], "charge_-1": {"change_in_formation_energy_meV": [55, 0, -54], "mean_distance_from_La_to_its_7_nearest_O_Å": [2.365, 2.369, 2.373]}}}, "run_times": ["HSE06 relaxation and search for lower states of the perfect supercell, in the DFT code (144 atoms): 38 s on one H100.", "HSE06 relaxation and search for lower states, in the DFT code (144 atoms): 36 s on one H200.", "HSE06 relaxations and searches for lower states under strain of the perfect supercell, in the DFT code, 2 runs (144 atoms): 71 to 140 s each on one H200.", "HSE06 relaxations and searches for lower states under strain of the perfect supercell, in the DFT code (144 atoms): 72 s on one H100.", "HSE06 relaxations and searches for lower states under strain, in the DFT code (144 atoms): 249 s on one H200.", "DD-r²SCAN relaxation and search for lower states of the perfect supercell, in the DFT code (144 atoms): 51 s on one H100.", "DD-r²SCAN relaxation and search for lower states, in the DFT code (144 atoms): 54 s on one H200.", "r²SCAN relaxation and search for lower states of the perfect supercell, in the DFT code (144 atoms): 185 s on 8 vCPUs (AMD EPYC).", "r²SCAN relaxation and search for lower states, in the DFT code (144 atoms): 309 s on 8 vCPUs (AMD EPYC)."]}